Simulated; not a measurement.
{"material": "I4/mcm AgAuF₄(100) on Cmcm Ta₃N₅(110)", "family": "junctions of semiconductors and insulators", "design": {"substrate": "Ta3N5", "film": "AgAuF4", "fit": 1}, "method": "One abrupt interface between two stoichiometric slabs in vacuum, at 0 K, with the film strained to the substrate. Indices are on the axes of each space group's standard setting. Each crystal was relaxed beforehand in r²SCAN+rVV10 in VASP. The learned potential PET-MAD ranked its faces and endings, and with D3 chose the arrangement, and but for magnetic metals and some other magnets set the film's thinning and inner displacements and each slab's far face, which DFT holds as they are. r²SCAN+rVV10 in our DFT code (PAW, 480 eV, dipole correction) relaxed up to 6 Å on each side of the interface, and the same atoms of each slab alone, for up to three pairs of endings. The values are those of the pair with the highest work of separation less the cost of its two cuts, which is the potential's less what the bare slabs gain in DFT. Band edges are those of the unstrained bulk crystals in HSE06, plus any spin–orbit shift from r²SCAN in VASP, lined up by the atoms' potentials in each slab's middle, and followed to the interface along any field there.", "check_against_measurements": {"summary": "The valence offsets were compared with published measurements on 103 pairs, whatever face was measured, and the conduction offsets on 40, many of them derived from measured gaps. They were 0.91 and 0.93 eV off (root mean square). Half of the valence offsets were within 0.38 eV, but 19 missed by over 1 eV, and the worst by 3.9 eV. Sorted afterwards, those with a face that is said to be made neutral by a partly filled plane, or with a warning of a field, did no better than predicting no change, and those with a gap of over 6 eV were about 1.2 eV off. The work and the dipole are unchecked. About a fifth of the library was added after this comparison: most of its magnets, ordered alloys and semimetals, every crystal of over 24 atoms, and those with Pr, Nd or a noble gas.", "properties": {"valence offset": {"bar": "missed, with a mean error in a change of 0.92 eV, against a bar of 0.35 and 1.76 for predicting no change", "least_change_taken_as_resolved": "0.95 eV"}, "conduction offset": {"bar": "missed, with a mean error in a change of 0.70 eV, against a bar of 0.35 and 1.42 for predicting no change", "least_change_taken_as_resolved": "0.95 eV"}}}, "known_limit": "Our DFT code often warns that a k-mesh, which is shifted off Γ, lacks the crystal's symmetry. For 107 bulk crystals with that warning, the HSE06 gaps were within 0.1 eV of VASP's. Its effect on the slabs is untested.", "warnings": ["Nothing tests how far the two crystals would react in time, or whether this interface could be grown. Other faces, endings or oxygen contents can give very different values."], "caution": "Some of these results are doubtful; see the notes after them.", "substrate": {"formula": "Ta3N5", "space_group": "Cmcm", "lattice_lengths_A": [3.874, 10.24, 10.272], "face": "(110)", "cells_in_the_ending": 1, "outer_planes_before_relaxing": "N₃, Ta₃ at 0.6 Å, N₂ at 0.9 Å, N₂ at 1.3 Å", "on_the_relaxed_bare_face": "each element's outermost atom lies at a depth of 0.0 Å for N and 0.5 Å for Ta", "hse06_gap_eV": 2.24, "r2scan_rvv10_gap_without_spin_orbit_coupling_eV": 1.58, "spin_orbit_coupling_included": true, "bare_ionisation_energy_eV": 6.24, "bare_electron_affinity_eV": 4.01}, "film": {"formula": "AgAuF4", "space_group": "I4/mcm", "lattice_lengths_A": [5.623, 5.623, 10.803], "face": "(100)", "cells_in_the_ending": 1, "outer_planes_before_relaxing": "F₄, Ag₂Au₂ at 1.0 Å, F₄ at 2.0 Å, F₄ at 2.8 Å", "on_the_relaxed_bare_face": "each element's outermost atom lies at a depth of 0.0 Å for F, 1.0 Å for Au and 1.0 Å for Ag", "note": "The lattice lengths are the unstrained crystal's, and the bare levels the strained film's.", "hse06_gap_eV": 2.3, "r2scan_rvv10_gap_without_spin_orbit_coupling_eV": 1.03, "spin_orbit_coupling_included": true, "bare_ionisation_energy_eV": 8.08, "bare_electron_affinity_eV": 5.78}, "fit": "1 cell of AgAuF₄(100) on 1 of Ta₃N₅(110), with [010] along [1-10], in 56.2 Å² and 208 atoms; the film is strained by −2.6% and −4.9% in the plane and +5.8% along its normal", "values": {"valence_offset_eV": -0.63, "conduction_offset_eV": -0.57, "work_of_separation_J_per_m2": 1.04, "shortest_distance_across_A": 1.96, "interface_dipole_eV": 1.2, "alignment": "staggered (type II), with the lower conduction edge in AgAuF₄ and the higher valence edge in Ta₃N₅"}, "standard_errors": {}, "definitions": {"valence_offset_eV": "The film's valence edge less the substrate's.", "conduction_offset_eV": "The film's conduction edge less the substrate's.", "work_of_separation_J_per_m2": "The energy to part the interface into two relaxed slabs, with the film still strained.", "shortest_distance_across_A": "The shortest distance between an atom of the substrate and one of the film.", "interface_dipole_eV": "How far joining raises the film's levels against the substrate's, from where a common vacuum level puts them."}, "search": ["the learned potential PET-MAD, with D3's dispersion, relaxed 32 placings, and has a work of separation of 1.28 J/m² for this one", "Ta₃N₅ ends, before relaxing and in one cell of its face, in N₃, Ta₃ at 0.6 Å, N₂ at 0.9 Å, N₂ at 1.3 Å", "AgAuF₄ ends, before relaxing and in one cell of its face, in F₄, Ag₂Au₂ at 1.0 Å, F₄ at 2.0 Å, F₄ at 2.8 Å"], "other_endings": [], "bonding": "shortest distance across 1.96 Å (F–Ta, the film's atom first); contacts within 1.17 times their covalent radii and 0.7 Å of both atoms' shortest: F–Ta 5.3 per nm² at 1.96–2.17 Å, Ag–N 3.6 per nm² at 2.13–2.17 Å", "structure": {"cell_A": [[5.474, 0.0, 0.0], [0.0, 10.272, 0.0], [0.0, 0.0, 64.0]], "symbols": "N N N Ta Ta Ta N N N N Ta Ta Ta N N N N N N Ta Ta Ta N N N N Ta Ta Ta N N N N N N Ta Ta Ta N N N N Ta Ta Ta N N N N N N Ta Ta Ta N N N N Ta Ta Ta N N N N N N Ta Ta Ta N N N N Ta Ta Ta N N N N N N Ta Ta Ta N N N N Ta Ta Ta N N N N N N Ta Ta Ta N N N N Ta Ta Ta N N N F F F F Ag Ag Au Au F F F F F F F F Ag Ag Au Au F F F F F F F F Ag Ag Au Au F F F F F F F F Ag Ag Au Au F F F F F F F F Ag Ag Au Au F F F F F F F F Ag Ag Au Au F F F F F F F F Ag Ag Au Au F F F F F F F F Ag Ag Au Au F F F F", "substrate_atoms": 112, "positions_from_the_learned_potential_A": [[0.02, 9.51, 7.66], [0.02, 5.9, 7.66], [0.72, 2.57, 7.96], [0.86, 7.7, 8.19], [1.36, 4.5, 8.38], [1.37, 0.64, 8.38], [2.43, 9.01, 8.5], [2.42, 6.4, 8.5], [3.3, 1.21, 8.86], [3.3, 3.93, 8.86], [4.07, 5.76, 9.14], [4.07, 9.65, 9.14], [4.64, 2.57, 9.41], [5.16, 7.7, 9.69], [0.37, 0.75, 9.95], [0.37, 4.38, 9.95], [3.91, 9.51, 11.25], [3.91, 5.9, 11.25], [4.57, 2.57, 11.51], [4.96, 7.7, 11.71], [0.09, 4.53, 11.94], [0.09, 0.61, 11.94], [0.92, 9.05, 12.29], [0.92, 6.36, 12.29], [1.83, 1.22, 12.56], [1.83, 3.91, 12.56], [2.66, 5.75, 12.87], [2.66, 9.66, 12.87], [3.27, 2.57, 13.1], [3.65, 7.7, 13.25], [4.33, 0.76, 13.51], [4.33, 4.38, 13.51], [2.53, 9.52, 14.9], [2.53, 5.89, 14.9], [3.21, 2.57, 15.15], [3.6, 7.7, 15.3], [4.2, 4.52, 15.53], [4.2, 0.62, 15.53], [5.03, 9.05, 15.84], [5.03, 6.36, 15.84], [0.46, 1.22, 16.18], [0.46, 3.91, 16.18], [1.29, 5.75, 16.5], [1.29, 9.66, 16.5], [1.89, 2.57, 16.73], [2.28, 7.7, 16.87], [2.96, 0.76, 17.13], [2.96, 4.38, 17.13], [1.16, 9.52, 18.52], [1.16, 5.89, 18.52], [1.84, 2.57, 18.78], [2.23, 7.7, 18.92], [2.83, 4.52, 19.15], [2.83, 0.62, 19.15], [3.66, 9.05, 19.47], [3.66, 6.36, 19.47], [4.56, 1.22, 19.81], [4.56, 3.91, 19.81], [5.39, 5.75, 20.12], [5.39, 9.66, 20.12], [0.52, 2.57, 20.35], [0.91, 7.7, 20.5], [1.59, 0.76, 20.75], [1.59, 4.38, 20.75], [5.26, 9.52, 22.14], [5.26, 5.89, 22.14], [0.47, 2.57, 22.4], [0.86, 7.7, 22.55], [1.46, 4.52, 22.78], [1.46, 0.62, 22.78], [2.29, 9.05, 23.09], [2.29, 6.36, 23.09], [3.19, 1.22, 23.43], [3.19, 3.91, 23.43], [4.02, 5.75, 23.74], [4.02, 9.66, 23.74], [4.63, 2.57, 23.97], [5.01, 7.7, 24.12], [0.22, 0.76, 24.38], [0.22, 4.38, 24.38], [3.89, 9.52, 25.77], [3.89, 5.89, 25.77], [4.58, 2.57, 26.02], [4.96, 7.7, 26.17], [0.09, 4.52, 26.4], [0.09, 0.62, 26.4], [0.92, 9.05, 26.67], [0.91, 6.36, 26.71], [1.81, 1.23, 27.02], [1.81, 3.91, 27.02], [2.65, 5.76, 27.4], [2.65, 9.66, 27.35], [3.25, 2.57, 27.6], [3.62, 7.7, 27.72], [4.3, 0.76, 27.98], [4.31, 4.38, 27.99], [2.46, 9.53, 29.32], [2.49, 5.88, 29.37], [3.14, 2.56, 29.61], [3.55, 7.7, 29.84], [4.18, 4.53, 30.08], [4.19, 0.61, 30.07], [5.0, 9.06, 30.25], [4.98, 6.35, 30.38], [0.42, 1.26, 30.62], [0.44, 3.9, 30.64], [1.31, 5.8, 31.04], [1.34, 9.61, 30.91], [1.88, 2.57, 31.16], [2.09, 7.74, 31.24], [2.84, 0.71, 31.59], [2.88, 4.36, 31.6], [3.73, 1.56, 56.33], [1.6, 9.41, 56.34], [3.74, 4.27, 56.34], [1.61, 6.69, 56.34], [5.4, 5.49, 55.31], [5.4, 0.35, 55.31], [2.78, 2.92, 55.35], [2.56, 8.06, 55.35], [1.8, 4.27, 54.35], [3.55, 6.72, 54.34], [1.79, 1.59, 54.34], [3.53, 9.4, 54.35], [0.82, 6.7, 53.32], [4.52, 4.28, 53.33], [0.81, 9.41, 53.33], [4.52, 1.57, 53.32], [2.66, 0.35, 52.32], [2.67, 5.49, 52.32], [5.37, 8.06, 52.28], [5.44, 2.92, 52.28], [4.45, 9.42, 51.23], [0.89, 1.57, 51.23], [4.45, 6.71, 51.22], [0.88, 4.28, 51.23], [3.63, 1.62, 50.33], [1.7, 9.37, 50.34], [3.63, 4.23, 50.34], [1.7, 6.76, 50.34], [5.4, 5.49, 49.26], [5.4, 0.36, 49.26], [2.67, 2.93, 49.26], [2.67, 8.06, 49.26], [1.7, 4.23, 48.19], [3.63, 6.76, 48.19], [1.7, 1.63, 48.19], [3.63, 9.37, 48.19], [0.9, 6.76, 47.36], [4.44, 4.23, 47.36], [0.89, 9.36, 47.37], [4.44, 1.62, 47.36], [2.66, 0.36, 46.28], [2.67, 5.49, 46.29], [5.4, 8.06, 46.29], [5.4, 2.93, 46.29], [4.44, 9.37, 45.22], [0.9, 1.62, 45.21], [4.43, 6.76, 45.21], [0.89, 4.23, 45.21], [3.63, 1.62, 44.38], [1.7, 9.37, 44.39], [3.63, 4.23, 44.39], [1.7, 6.76, 44.39], [5.4, 5.49, 43.31], [5.4, 0.36, 43.31], [2.67, 2.93, 43.31], [2.67, 8.06, 43.31], [1.7, 4.23, 42.24], [3.63, 6.76, 42.24], [1.7, 1.63, 42.24], [3.63, 9.37, 42.24], [0.9, 6.76, 41.41], [4.44, 4.23, 41.41], [0.89, 9.36, 41.42], [4.44, 1.62, 41.41], [2.66, 0.36, 40.33], [2.67, 5.49, 40.34], [5.4, 8.06, 40.34], [5.4, 2.93, 40.34], [4.44, 9.37, 39.27], [0.9, 1.62, 39.26], [4.43, 6.76, 39.26], [0.89, 4.23, 39.27], [3.74, 1.54, 38.27], [1.86, 9.48, 38.3], [3.54, 4.2, 38.45], [1.52, 6.8, 38.4], [5.34, 5.46, 37.3], [0.1, 0.31, 37.14], [2.69, 2.85, 37.32], [2.69, 7.97, 37.37], [1.58, 4.16, 36.4], [3.39, 6.45, 36.43], [1.89, 1.52, 36.16], [4.01, 9.05, 36.46], [0.49, 6.92, 35.59], [4.19, 4.19, 35.5], [1.96, 9.17, 34.91], [4.74, 1.07, 35.24], [3.43, 0.58, 33.65], [3.61, 5.2, 33.49], [0.4, 8.28, 34.24], [0.03, 3.25, 34.33], [0.46, 9.7, 32.85], [1.49, 2.44, 33.14], [4.27, 7.46, 33.48], [0.93, 5.78, 32.94]], "relaxed_positions_A": [[0.02, 9.51, 7.66], [0.02, 5.9, 7.66], [0.72, 2.57, 7.96], [0.86, 7.7, 8.19], [1.36, 4.5, 8.38], [1.37, 0.64, 8.38], [2.43, 9.01, 8.5], [2.42, 6.4, 8.5], [3.3, 1.21, 8.86], [3.3, 3.93, 8.86], [4.07, 5.76, 9.14], [4.07, 9.65, 9.14], [4.64, 2.57, 9.41], [5.16, 7.7, 9.69], [0.37, 0.75, 9.95], [0.37, 4.38, 9.95], [3.91, 9.51, 11.25], [3.91, 5.9, 11.25], [4.57, 2.57, 11.51], [4.96, 7.7, 11.71], [0.09, 4.53, 11.94], [0.09, 0.61, 11.94], [0.92, 9.05, 12.29], [0.92, 6.36, 12.29], [1.83, 1.22, 12.56], [1.83, 3.91, 12.56], [2.66, 5.75, 12.87], [2.66, 9.66, 12.87], [3.27, 2.57, 13.1], [3.65, 7.7, 13.25], [4.33, 0.76, 13.51], [4.33, 4.38, 13.51], [2.53, 9.52, 14.9], [2.53, 5.89, 14.9], [3.21, 2.57, 15.15], [3.6, 7.7, 15.3], [4.2, 4.52, 15.53], [4.2, 0.62, 15.53], [5.03, 9.05, 15.84], [5.03, 6.36, 15.84], [0.46, 1.22, 16.18], [0.46, 3.91, 16.18], [1.29, 5.75, 16.5], [1.29, 9.66, 16.5], [1.89, 2.57, 16.73], [2.28, 7.7, 16.87], [2.96, 0.76, 17.13], [2.96, 4.38, 17.13], [1.16, 9.52, 18.52], [1.16, 5.89, 18.52], [1.84, 2.57, 18.78], [2.23, 7.7, 18.92], [2.83, 4.52, 19.15], [2.83, 0.62, 19.15], [3.66, 9.05, 19.47], [3.66, 6.36, 19.47], [4.56, 1.22, 19.81], [4.56, 3.91, 19.81], [5.39, 5.75, 20.12], [5.39, 9.66, 20.12], [0.52, 2.57, 20.35], [0.91, 7.7, 20.5], [1.59, 0.76, 20.75], [1.59, 4.38, 20.75], [5.26, 9.52, 22.14], [5.26, 5.89, 22.14], [0.47, 2.57, 22.4], [0.86, 7.7, 22.55], [1.46, 4.52, 22.78], [1.46, 0.62, 22.78], [2.29, 9.05, 23.09], [2.29, 6.36, 23.09], [3.19, 1.22, 23.43], [3.19, 3.91, 23.43], [4.02, 5.75, 23.74], [4.02, 9.66, 23.74], [4.63, 2.57, 23.97], [5.01, 7.7, 24.12], [0.22, 0.76, 24.38], [0.22, 4.38, 24.38], [3.89, 9.52, 25.77], [3.89, 5.89, 25.77], [4.58, 2.57, 26.02], [4.96, 7.7, 26.17], [0.09, 4.52, 26.4], [0.09, 0.62, 26.4], [0.92, 9.05, 26.69], [0.92, 6.36, 26.72], [1.82, 1.23, 27.02], [1.82, 3.91, 27.04], [2.65, 5.75, 27.38], [2.65, 9.67, 27.34], [3.26, 2.57, 27.58], [3.63, 7.7, 27.74], [4.31, 0.76, 28.0], [4.32, 4.37, 28.01], [2.46, 9.54, 29.34], [2.49, 5.88, 29.4], [3.16, 2.56, 29.62], [3.56, 7.7, 29.81], [4.22, 4.52, 30.06], [4.21, 0.6, 30.05], [5.0, 9.05, 30.28], [5.0, 6.37, 30.4], [0.43, 1.26, 30.63], [0.46, 3.91, 30.68], [1.32, 5.83, 31.04], [1.36, 9.59, 30.93], [1.93, 2.55, 31.16], [2.11, 7.75, 31.26], [2.85, 0.72, 31.61], [2.91, 4.35, 31.61], [3.78, 1.54, 56.2], [1.64, 9.39, 56.21], [3.79, 4.26, 56.21], [1.65, 6.68, 56.21], [5.45, 5.47, 55.18], [5.45, 0.34, 55.18], [2.83, 2.9, 55.22], [2.6, 8.04, 55.22], [1.85, 4.25, 54.22], [3.6, 6.71, 54.21], [1.83, 1.57, 54.21], [3.58, 9.38, 54.22], [0.86, 6.69, 53.19], [4.57, 4.26, 53.2], [0.86, 9.4, 53.2], [4.57, 1.55, 53.19], [2.71, 0.34, 52.19], [2.72, 5.47, 52.19], [5.42, 8.05, 52.15], [5.49, 2.91, 52.15], [4.5, 9.4, 51.1], [0.94, 1.56, 51.1], [4.49, 6.7, 51.09], [0.93, 4.26, 51.1], [3.68, 1.61, 50.2], [1.75, 9.35, 50.21], [3.68, 4.21, 50.21], [1.75, 6.74, 50.21], [5.45, 5.48, 49.13], [5.45, 0.34, 49.14], [2.71, 2.91, 49.13], [2.71, 8.05, 49.13], [1.75, 4.22, 48.06], [3.68, 6.74, 48.06], [1.74, 1.61, 48.06], [3.68, 9.35, 48.06], [0.95, 6.74, 47.23], [4.49, 4.21, 47.23], [0.94, 9.35, 47.24], [4.48, 1.61, 47.23], [2.71, 0.34, 46.15], [2.72, 5.48, 46.16], [5.45, 8.05, 46.16], [5.45, 2.91, 46.16], [4.49, 9.35, 45.09], [0.94, 1.61, 45.08], [4.48, 6.75, 45.08], [0.94, 4.22, 45.09], [3.68, 1.61, 44.25], [1.75, 9.35, 44.26], [3.68, 4.21, 44.26], [1.75, 6.74, 44.26], [5.45, 5.48, 43.18], [5.45, 0.34, 43.19], [2.71, 2.91, 43.18], [2.71, 8.05, 43.18], [1.75, 4.22, 42.11], [3.68, 6.74, 42.11], [1.74, 1.61, 42.11], [3.68, 9.35, 42.11], [0.95, 6.74, 41.28], [4.49, 4.21, 41.28], [0.94, 9.35, 41.29], [4.48, 1.61, 41.28], [2.71, 0.34, 40.21], [2.72, 5.48, 40.21], [5.45, 8.05, 40.21], [5.45, 2.91, 40.21], [4.49, 9.35, 39.14], [0.94, 1.61, 39.13], [4.48, 6.75, 39.13], [0.94, 4.22, 39.14], [3.78, 1.51, 38.2], [1.88, 9.46, 38.22], [3.56, 4.19, 38.33], [1.61, 6.77, 38.29], [5.4, 5.45, 37.25], [0.14, 0.31, 37.06], [2.74, 2.81, 37.21], [2.74, 7.98, 37.26], [1.63, 4.1, 36.26], [3.45, 6.49, 36.29], [1.98, 1.43, 36.08], [4.01, 9.13, 36.33], [0.54, 6.93, 35.57], [4.26, 4.26, 35.48], [1.96, 9.2, 34.87], [4.79, 1.29, 35.23], [3.4, 0.53, 33.7], [3.56, 5.18, 33.47], [0.38, 8.29, 34.22], [0.03, 3.3, 34.29], [0.37, 9.74, 32.85], [1.5, 2.42, 33.18], [4.25, 7.44, 33.53], [1.02, 5.78, 32.98]], "largest_force_eV_per_A": 0.058}, "notes_on_the_results": {"warnings": ["The joined cell has next to no gap in r²SCAN, so the offsets depend on how the states there are filled.", "The joined cell has rearranged, moving an atom of F in AgAuF₄ by 1.6 Å, and another search could end elsewhere.", "The crystals have begun to react or mix, and the values include that. These atoms have lost at least half of their shortest bonds to their own crystal, and are bonded to the other: 1 F of AgAuF₄ (from Au to Ta)."]}, "run_times": ["structure search with the learned potential PET-MAD and D3 (208 atoms): 734 s on 16 vCPUs (AMD EPYC).", "r²SCAN+rVV10 potentials and edges of a bulk crystal in our DFT code, 2 runs (12 to 16 atoms): 5 to 6 s each on 16 vCPUs (AMD EPYC).", "HSE06 band edges of a bulk crystal in our DFT code, 2 runs (12 to 16 atoms): 8 to 13 s each on 16 vCPUs (AMD EPYC).", "r²SCAN+rVV10 relaxation of a slab in our DFT code, 3 runs (96 to 208 atoms): 132 to 2,385 s each on 16 vCPUs (AMD EPYC, Intel Xeon).", "r²SCAN+rVV10 single point of a slab in our DFT code, 3 runs (96 to 208 atoms): 52 to 568 s each on 16 vCPUs (AMD EPYC, Intel Xeon)."]}